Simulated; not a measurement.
{"property": "how strain changes a point defect's energies", "host": "monoclinic HfO2", "formula": "HfO2", "defect": "C on a site of O paired with Nb on a site of Hf", "symbol": "C_O–Nb_Hf", "method": "Plane-wave PAW DFT, in a supercell of 144 sites with one k-point away from Γ, Gaussian smearing of 0.01 eV and no symmetry, at 0 K and without vibrations, dispersion or spin–orbit coupling. Each charge starts from its own lowest site, structure and spin, which a search of many sites, rebonded shapes and random moves had found in r²SCAN and HSE06, without strain and with an older build. HSE06 relaxed the atoms to 0.005 eV/Å without strain, and to 0.01 at each strain of the series. DD-r²SCAN and r²SCAN each moved the atoms again, without strain. Each method has its own lattice and elastic constants, and its cutoff's middle is 510 eV in HSE06, 570 eV in DD-r²SCAN and 570 eV in r²SCAN. DD-r²SCAN is a dielectric-dependent global hybrid on r²SCAN, whose 22.0% of exact exchange is the inverse of r²SCAN's optical permittivity. Each relaxed cell was searched for lower electronic states, with an open shell's net spin held. A strained one starts from the unstrained structure and magnetic order, so another form may come lower under strain. Dipoles come from the stress less the perfect supercell's, averaged over the defect's own symmetry. Charged formation energies have Kumagai and Oba's correction, with r²SCAN's static permittivity and its slope in the strain. Their dipoles take the band edge's own slope, in place of the program's estimated offset.", "known_error": "Against measurements, and as a share of their mean size, HSE06 missed the volumes of 12 dopants in Si, Ge, GaAs and diamond by 20% on average, the pressure shifts of 16 levels in Si, Ge, GaAs and InP by 19%, and the traceless dipoles of 6 defects in Si and diamond by 26%, with every clear sign right. Most of those levels' shifts are largely the band's own. No other host was checked, and so no oxide or nitride.", "definitions": "Strain and stress are positive in tension. The conventional cell's a lies along x and its b in the plane of x and y, and tensors are listed as xx, yy, zz, yz, xz and xy. The elastic dipole is minus the formation energy's slope in the strain, with the atoms' chemical potentials fixed. The relaxation volume is that energy's slope in the pressure, where 1 Å³ is 6.24 meV/GPa. It's the crystal's change of volume at a fixed number of sites. An atom's listed neighbours are only its nearest, and may leave out bonds that are over about a tenth longer. A charged defect's values depend on where its electrons go, and have the Fermi level tied to the valence band's top unless they name the conduction band. Where a strain splits either edge, dipoles and slopes take its mean, while the series takes the highest valence state and the lowest conduction one. Under biaxial strain the crystal is a film on the named plane with a free face, and under uniaxial stress a bar along the named direction with free sides, both by linear elasticity. The values hold only for the printed form and its copies under the host's symmetry. Any form on an unlike site or along an unlike bond wasn't strained, though it can lie close in energy and have slopes of the other sign.", "notes": ["By the search it can also take the charge -3, +3, +4, +5 and +7, at which it wasn't strained.", "All the methods share a supercell and k-point that needn't have the host's symmetry. Where an unpaired electron has nearly equal orbitals to choose from, that can pick one or turn the dipole."], "host_crystal": {"space_group": "P2_1/c", "a_b_c_Å": {"HSE06": [5.127, 5.174, 5.302], "DD-r²SCAN": [5.102, 5.164, 5.274], "r²SCAN": [5.113, 5.182, 5.295]}, "β_in_HSE06_degrees": 99.6, "volume_per_atom_Å3": {"HSE06": 11.56, "DD-r²SCAN": 11.42, "r²SCAN": 11.53}, "bulk_modulus_GPa": {"HSE06": 209, "DD-r²SCAN": 202, "r²SCAN": 195}, "elastic_constants_in_HSE06_GPa": {"C11": 358, "C12": 180, "C13": 107, "C15": 45, "C22": 421, "C23": 174, "C25": -9, "C33": 305, "C35": 2, "C44": 97, "C46": -11, "C55": 101, "C66": 141}, "band_gap_eV": {"HSE06": 5.72, "DD-r²SCAN": 6.59, "r²SCAN": 4.59}, "gap_under_pressure_meV_per_GPa": {"HSE06": 0.4, "DD-r²SCAN": 7.8, "r²SCAN": 5.4}, "dipole_to_add_per_unit_charge_for_the_conduction_band_in_HSE06_eV": [0.9, 1.7, -2.1, 0.0, -2.7, 0.0]}, "states": [{"charge": 2, "net_spin_μB": 1, "structure_in_HSE06": {"point_group_within_0.04_Å": "1", "in_words": "One Nb has 6 O at 1.99 to 2.19 Å and 1 C at 2.02 Å, and lies 0.21 Å from a site of Hf, which in the perfect crystal has 7 neighbours at a mean 2.15 Å. One C has 1 O at 1.40 Å, 1 Nb at 2.02 Å and 1 Hf at 2.31 Å, and lies 0.89 Å from a site of O, which in the perfect crystal has 3 neighbours at a mean 2.08 Å. The host's other largest moves are O by 0.57 Å. The largest moments, in μB, are 0.51 on C, 0.12 on Nb and 0.10 on O.", "nearest_atoms_Å": ["Nb -0.62 -0.80 -0.10", "C 0.63 0.78 0.08", "O 0.49 0.35 1.40", "O -1.16 -2.14 -1.47", "O 1.10 -1.76 0.22", "O -1.55 -2.16 1.17", "O -2.01 0.40 0.91", "O -1.46 0.35 -1.68", "Hf 2.52 1.99 -0.43"]}, "Bader_charges_and_volumes_in_HSE06": "Nb +2.64 e and 9.7 Å³; C -0.28 e and 12.2 Å³; the perfect host's Hf +2.77 e and 9.8 Å³; the perfect host's O -1.39 e and 12.5 Å³", "elastic_dipole_eV": {"HSE06": [-1.6, 2.7, 3.6, 0.8, 2.8, 1.7], "DD-r²SCAN": [-1.9, 3.4, 2.2, 1.0, 3.1, 1.9], "r²SCAN": [-0.9, 3.8, 3.0, 1.0, 2.8, 1.7]}, "relaxation_volume_Å3": {"HSE06": 0.7, "DD-r²SCAN": -0.2, "r²SCAN": 0.6}, "relaxation_volume_with_the_Fermi_level_at_the_conduction_band_Å3": {"HSE06": 0.8, "DD-r²SCAN": 2.3, "r²SCAN": 2.4}, "slopes_of_the_formation_energy": {"meV_per_%_of_biaxial_strain": {"(0 0 1)": {"HSE06": 31, "DD-r²SCAN": 15, "r²SCAN": 9}}, "meV_per_%_of_strain_under_uniaxial_stress": {"[1 0 0]": {"HSE06": 44, "DD-r²SCAN": 51, "r²SCAN": 41}}}}, {"charge": -1, "net_spin_μB": 0, "structure_in_HSE06": {"point_group_within_0.1_Å": "1", "in_words": "One Nb has 1 C at 1.90 Å and 6 O at 2.03 to 2.28 Å, and lies on a site of Hf, which in the perfect crystal has 7 neighbours at a mean 2.15 Å. One C has 1 Nb at 1.90 Å and 3 Hf at 2.20 to 2.26 Å, and lies on a site of O, which in the perfect crystal has 4 neighbours at a mean 2.20 Å.", "nearest_atoms_Å": ["Nb 0.25 0.66 0.63", "C -0.27 -0.66 -0.63", "O 1.47 2.14 -0.02", "O 1.99 -0.34 1.01", "O -1.27 1.78 1.66", "Hf -1.89 -1.83 0.29", "O -0.80 -0.81 1.98", "Hf -1.45 0.29 -2.29", "Hf 0.71 -2.27 -1.88", "O -0.87 1.88 -0.94", "O 1.04 1.37 2.65"]}, "Bader_charges_and_volumes_in_HSE06": "Nb +2.58 e and 9.8 Å³; C -1.72 e and 14.1 Å³", "elastic_dipole_eV": {"HSE06": [3.8, -0.1, 1.3, 0.2, -1.4, -1.6], "DD-r²SCAN": [5.1, 0.2, 3.5, 0.2, -1.7, -1.7], "r²SCAN": [5.1, 0.5, 3.1, 0.1, -1.5, -1.5]}, "relaxation_volume_Å3": {"HSE06": 1.8, "DD-r²SCAN": 3.5, "r²SCAN": 3.4}, "relaxation_volume_with_the_Fermi_level_at_the_conduction_band_Å3": {"HSE06": 1.8, "DD-r²SCAN": 2.3, "r²SCAN": 2.5}, "slopes_of_the_formation_energy": {"meV_per_%_of_biaxial_strain": {"(0 0 1)": {"HSE06": -30, "DD-r²SCAN": -25, "r²SCAN": -31}}, "meV_per_%_of_strain_under_uniaxial_stress": {"[1 0 0]": {"HSE06": -43, "DD-r²SCAN": -57, "r²SCAN": -54}}}}, {"charge": -2, "net_spin_μB": 1, "structure_in_HSE06": {"point_group_within_0.04_Å": "1", "in_words": "One Nb has 1 C at 1.99 Å and 6 O at 2.10 to 2.37 Å, and lies on a site of Hf, which in the perfect crystal has 7 neighbours at a mean 2.15 Å. One C has 1 Nb at 1.99 Å and 3 Hf at 2.16 to 2.20 Å, and lies on a site of O, which in the perfect crystal has 4 neighbours at a mean 2.20 Å. The largest moments, in μB, are 0.75 on Nb.", "nearest_atoms_Å": ["Nb 0.25 0.67 0.69", "C -0.27 -0.67 -0.69", "O 2.05 -0.37 1.03", "O 1.48 2.22 -0.03", "Hf -1.85 -1.79 0.26", "Hf 0.71 -2.22 -1.86", "Hf -1.42 0.30 -2.28", "O -1.30 1.87 1.72", "O -0.80 -0.81 2.00", "O 1.04 1.37 2.64", "O -0.90 1.91 -0.97"]}, "Bader_charges_and_volumes_in_HSE06": "Nb +2.31 e and 10.9 Å³; C -1.85 e and 14.5 Å³", "elastic_dipole_eV": {"HSE06": [11.8, 3.4, 3.9, 0.1, -1.8, -1.9], "DD-r²SCAN": [14.2, 4.0, 7.6, 0.0, -2.1, -2.0], "r²SCAN": [12.8, 3.5, 6.5, 0.0, -2.3, -1.7]}, "relaxation_volume_Å3": {"HSE06": 5.6, "DD-r²SCAN": 8.5, "r²SCAN": 7.8}, "relaxation_volume_with_the_Fermi_level_at_the_conduction_band_Å3": {"HSE06": 5.5, "DD-r²SCAN": 6.0, "r²SCAN": 6.0}, "slopes_of_the_formation_energy": {"meV_per_%_of_biaxial_strain": {"(0 0 1)": {"HSE06": -122, "DD-r²SCAN": -116, "r²SCAN": -109}}, "meV_per_%_of_strain_under_uniaxial_stress": {"[1 0 0]": {"HSE06": -108, "DD-r²SCAN": -131, "r²SCAN": -120}}}}], "levels": [{"transition": "(+2/-1)", "notes": ["These charges' lowest forms are different centres, on unlike sites, along unlike axes or with their parts exchanged. So this level and its shifts hold only if the defect can move from one to the other."], "above_the_valence_band_eV": {"HSE06": 2.66, "DD-r²SCAN": 3.11, "r²SCAN": 1.87}, "growth_of_its_distance_from_the_valence_band_meV_per_GPa": {"HSE06": 2, "DD-r²SCAN": 8, "r²SCAN": 6}, "growth_of_its_distance_from_the_conduction_band_meV_per_GPa": {"HSE06": -2, "DD-r²SCAN": 0, "r²SCAN": 0}}, {"transition": "(-1/-2)", "above_the_valence_band_eV": {"HSE06": 4.97, "DD-r²SCAN": 5.42, "r²SCAN": 4.27}, "growth_of_its_distance_from_the_valence_band_meV_per_GPa": {"HSE06": 24, "DD-r²SCAN": 31, "r²SCAN": 27}, "growth_of_its_distance_from_the_conduction_band_meV_per_GPa": {"HSE06": -23, "DD-r²SCAN": -23, "r²SCAN": -22}}], "agreement_of_the_methods": "Each of the defect's volumes and slopes has 3 methods. Of the 14 that aren't close to zero, they agree on every sign, and their range is a median 24% of the largest size. They agree on the order of the charges' volumes.", "series_in_HSE06": {"hydrostatic_pressure": {"volume_change_%": [-1.5, 0.0, 1.5], "pressure_GPa": [3.05, 0.0, -3.16], "band_gap_eV": [5.732, 5.718, 5.723], "charge_+2": {"change_in_formation_energy_meV": [6, 0, -26], "the_same_at_the_conduction_band_meV": [34, 0, -17], "mean_distance_from_Nb_to_its_6_nearest_O_Å": [2.072, 2.082, 2.091], "mean_distance_from_C_to_its_1_nearest_O_Å": [1.396, 1.395, 1.394]}, "charge_-1": {"change_in_formation_energy_meV": [49, 0, -26], "mean_distance_from_Nb_to_its_1_nearest_C_Å": [1.896, 1.9, 1.903], "mean_distance_from_C_to_its_1_nearest_Nb_Å": [1.896, 1.9, 1.903]}, "charge_-2": {"change_in_formation_energy_meV": [134, 0, -93], "mean_distance_from_Nb_to_its_1_nearest_C_Å": [1.984, 1.988, 1.99], "mean_distance_from_C_to_its_1_nearest_Nb_Å": [1.984, 1.988, 1.99]}, "(+2/-1)_between_different_centres_above_the_valence_band_eV": [2.679, 2.664, 2.665], "(-1/-2)_above_the_valence_band_eV": [5.06, 4.974, 4.907]}, "biaxial_strain_on_(0 0 1)": {"strain_%": [-2.0, -1.0, 0.0, 1.0, 2.0], "stress_GPa": [-8.91, -4.41, 0.0, 4.24, 8.28], "volume_change_per_unit_strain": 1.08, "band_gap_eV": [5.882, 5.782, 5.718, 5.67, 5.63], "rise_of_the_valence_top_beyond_its_mean_slope_meV": [-37, -8, 0, -7, -28], "charge_+2": {"change_in_formation_energy_meV": [-150, -51, 0, 13, -7], "the_same_at_the_conduction_band_meV": [178, 76, 0, -83, -184], "mean_distance_from_Nb_to_its_6_nearest_O_Å": [2.073, 2.077, 2.082, 2.086, 2.09], "mean_distance_from_C_to_its_1_nearest_O_Å": [1.393, 1.394, 1.395, 1.395, 1.396]}, "charge_-1": {"change_in_formation_energy_meV": [86, 35, 0, -26, -44], "mean_distance_from_Nb_to_its_1_nearest_C_Å": [1.891, 1.896, 1.9, 1.904, 1.907], "mean_distance_from_C_to_its_1_nearest_Nb_Å": [1.891, 1.896, 1.9, 1.904, 1.907]}, "charge_-2": {"change_in_formation_energy_meV": [294, 132, 0, -112, -209], "mean_distance_from_Nb_to_its_1_nearest_C_Å": [1.973, 1.981, 1.988, 1.995, 2.002], "mean_distance_from_C_to_its_1_nearest_Nb_Å": [1.973, 1.981, 1.988, 1.995, 2.002]}, "(+2/-1)_between_different_centres_above_the_valence_band_eV": [2.743, 2.693, 2.664, 2.651, 2.652], "(-1/-2)_above_the_valence_band_eV": [5.183, 5.072, 4.974, 4.888, 4.81]}, "uniaxial_stress_along_[1 0 0]": {"strain_%": [-1.0, 0.0, 1.0], "stress_GPa": [-2.48, 0.0, 2.59], "volume_change_per_unit_strain": 0.49, "band_gap_eV": [5.737, 5.718, 5.7], "charge_+2": {"change_in_formation_energy_meV": [-45, 0, 40], "the_same_at_the_conduction_band_meV": [-7, 0, 4], "mean_distance_from_Nb_to_its_6_nearest_O_Å": [2.079, 2.082, 2.084], "mean_distance_from_C_to_its_1_nearest_O_Å": [1.396, 1.395, 1.394]}, "charge_-1": {"change_in_formation_energy_meV": [46, 0, -41], "mean_distance_from_Nb_to_its_1_nearest_C_Å": [1.899, 1.9, 1.901], "mean_distance_from_C_to_its_1_nearest_Nb_Å": [1.899, 1.9, 1.901]}, "charge_-2": {"change_in_formation_energy_meV": [111, 0, -106], "mean_distance_from_Nb_to_its_1_nearest_C_Å": [1.983, 1.988, 1.993], "mean_distance_from_C_to_its_1_nearest_Nb_Å": [1.983, 1.988, 1.993]}, "(+2/-1)_between_different_centres_above_the_valence_band_eV": [2.694, 2.664, 2.637], "(-1/-2)_above_the_valence_band_eV": [5.039, 4.974, 4.909]}}, "run_times": ["HSE06 relaxation and search for lower states of the perfect supercell, in the DFT code (144 atoms): 42 s on one H200.", "HSE06 relaxation and search for lower states, in the DFT code, 3 runs (144 atoms): 52 to 54 s each on one H100.", "HSE06 relaxations and searches for lower states under strain of the perfect supercell, in the DFT code, 2 runs (144 atoms): 76 to 92 s each on one H200.", "HSE06 relaxations and searches for lower states under strain of the perfect supercell, in the DFT code (144 atoms): 138 s on one H100.", "HSE06 relaxations and searches for lower states under strain, in the DFT code, 3 runs (144 atoms): 290 to 411 s each on one H100.", "DD-r²SCAN relaxation and search for lower states of the perfect supercell, in the DFT code (144 atoms): 56 s on one H200.", "DD-r²SCAN relaxation and search for lower states, in the DFT code, 3 runs (144 atoms): 73 to 87 s each on one H100.", "r²SCAN relaxation and search for lower states of the perfect supercell, in the DFT code (144 atoms): 178 s on 16 vCPUs (AMD EPYC).", "r²SCAN relaxation and search for lower states, in the DFT code, 3 runs (144 atoms): 326 to 421 s each on 16 vCPUs (Intel Xeon 6975P-C)."]}